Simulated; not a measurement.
{"series": "Ordered monolayers: R = octadecyl; bare tetragonal SrTiO₃(001), TiO₂-ended; 3.30 molecules per nm²", "what_changes": "the head", "about": "These values are gathered from the members' own records, and the series may have further members that aren't given here. A pair of members is compared in the methods that have both. The methods disagree on it if two put it in opposite orders, each by more than any stated margin, and it's otherwise too close to tell if one is within that margin. Signs are counted likewise. A percentage is null where the mean size is within the margin. Agreement between methods doesn't show that they're right.", "quantities": [{"quantity": "the energy of the equation, per molecule, in eV", "methods_and_checks": ["Plane-wave PAW DFT in VASP 6.6.1, at 0 K with no vibrations. rev-vdW-DF2 relaxed the structures, and r²SCAN+rVV10, optB88-vdW and BEEF-vdW are single points on those. These calculations missed our marks against measured monolayers, as their changes of work function are off by 69 to 87%, mostly too negative, and their energies are unchecked. A second, harder search of 55 random layers found a packing over 0.1 eV lower for 3 of them, by up to 0.3 eV (16%). It moved their changes of work function, which depend strongly on the packing, by about 0.14 eV (12%) on average, and by up to 1.6 eV."], "members": [{"member": "R–COOH → RCOO* + H*", "rev-vdW-DF2": -3.64, "r²SCAN+rVV10": -3.89, "optB88-vdW": -4.37, "BEEF-vdW": -3.1}, {"member": "R–NH₂ → RNH₂*", "rev-vdW-DF2": -2.62, "r²SCAN+rVV10": -2.73, "optB88-vdW": -3.3, "BEEF-vdW": -2.12}, {"member": "R–OH → RO* + H*", "rev-vdW-DF2": -2.89, "r²SCAN+rVV10": -3.05, "optB88-vdW": -3.58, "BEEF-vdW": -2.47}, {"member": "R–PO(OH)₂ → RPO₃H* + H*", "rev-vdW-DF2": -4.57, "r²SCAN+rVV10": -4.92, "optB88-vdW": -5.35, "BEEF-vdW": -3.87}, {"member": "R–SH → RS* + H*", "rev-vdW-DF2": -2.5, "r²SCAN+rVV10": -2.69, "optB88-vdW": -3.19, "BEEF-vdW": -1.88}, {"member": "R–SO₃H → RSO₃* + H*", "rev-vdW-DF2": -4.17, "r²SCAN+rVV10": -4.49, "optB88-vdW": -4.94, "BEEF-vdW": -3.56}], "agreement": {"margin": 0.1, "all methods": {"on_each_member's_sign": {"agree": 6, "disagree": 0}, "on_each_pair's_order": {"agree": 14, "disagree": 0, "too_close_to_tell": 1}}, "r²SCAN+rVV10 against rev-vdW-DF2": {"on_each_member's_sign": {"agree": 6, "disagree": 0}, "on_each_pair's_order": {"agree": 14, "disagree": 0, "too_close_to_tell": 1}, "mean_difference": -0.23, "mean_absolute_difference_as_percent_of_the_mean_size": 6.8, "mean_absolute_difference_in_changes_between_members_as_percent_of_their_mean_size": 11.0}, "optB88-vdW against rev-vdW-DF2": {"on_each_member's_sign": {"agree": 6, "disagree": 0}, "on_each_pair's_order": {"agree": 15, "disagree": 0}, "mean_difference": -0.723, "mean_absolute_difference_as_percent_of_the_mean_size": 21.3, "mean_absolute_difference_in_changes_between_members_as_percent_of_their_mean_size": 5.0}, "BEEF-vdW against rev-vdW-DF2": {"on_each_member's_sign": {"agree": 6, "disagree": 0}, "on_each_pair's_order": {"agree": 15, "disagree": 0}, "mean_difference": 0.565, "mean_absolute_difference_as_percent_of_the_mean_size": 16.6, "mean_absolute_difference_in_changes_between_members_as_percent_of_their_mean_size": 11.6}}}, {"quantity": "the change of work function, in eV", "methods_and_checks": ["Plane-wave PAW DFT in VASP 6.6.1, at 0 K with no vibrations. rev-vdW-DF2 relaxed the structures, and r²SCAN+rVV10, optB88-vdW and BEEF-vdW are single points on those. These calculations missed our marks against measured monolayers, as their changes of work function are off by 69 to 87%, mostly too negative, and their energies are unchecked. A second, harder search of 55 random layers found a packing over 0.1 eV lower for 3 of them, by up to 0.3 eV (16%). It moved their changes of work function, which depend strongly on the packing, by about 0.14 eV (12%) on average, and by up to 1.6 eV."], "members": [{"member": "R–COOH → RCOO* + H*", "rev-vdW-DF2": -0.95, "r²SCAN+rVV10": -0.9, "optB88-vdW": -0.94, "BEEF-vdW": -0.89}, {"member": "R–NH₂ → RNH₂*", "rev-vdW-DF2": -2.09, "r²SCAN+rVV10": -2.09, "optB88-vdW": -2.09, "BEEF-vdW": -2.09}, {"member": "R–OH → RO* + H*", "rev-vdW-DF2": -0.68, "r²SCAN+rVV10": -0.56, "optB88-vdW": -0.66, "BEEF-vdW": -0.62}, {"member": "R–PO(OH)₂ → RPO₃H* + H*", "rev-vdW-DF2": -0.89, "r²SCAN+rVV10": -0.82, "optB88-vdW": -0.88, "BEEF-vdW": -0.83}, {"member": "R–SH → RS* + H*", "rev-vdW-DF2": 0.17, "r²SCAN+rVV10": 0.32, "optB88-vdW": 0.17, "BEEF-vdW": 0.23}, {"member": "R–SO₃H → RSO₃* + H*", "rev-vdW-DF2": -1.17, "r²SCAN+rVV10": -1.11, "optB88-vdW": -1.16, "BEEF-vdW": -1.07}], "agreement": {"margin": 0.3, "all methods": {"on_each_member's_sign": {"agree": 5, "disagree": 0, "too_close_to_tell": 1}, "on_each_pair's_order": {"agree": 10, "disagree": 0, "too_close_to_tell": 5}}, "r²SCAN+rVV10 against rev-vdW-DF2": {"on_each_member's_sign": {"agree": 5, "disagree": 0, "too_close_to_tell": 1}, "on_each_pair's_order": {"agree": 10, "disagree": 0, "too_close_to_tell": 5}, "mean_difference": 0.075, "mean_absolute_difference_as_percent_of_the_mean_size": 7.6, "mean_absolute_difference_in_changes_between_members_as_percent_of_their_mean_size": 7.6}, "optB88-vdW against rev-vdW-DF2": {"on_each_member's_sign": {"agree": 5, "disagree": 0, "too_close_to_tell": 1}, "on_each_pair's_order": {"agree": 10, "disagree": 0, "too_close_to_tell": 5}, "mean_difference": 0.00833, "mean_absolute_difference_as_percent_of_the_mean_size": 0.8, "mean_absolute_difference_in_changes_between_members_as_percent_of_their_mean_size": 1.0}, "BEEF-vdW against rev-vdW-DF2": {"on_each_member's_sign": {"agree": 5, "disagree": 0, "too_close_to_tell": 1}, "on_each_pair's_order": {"agree": 10, "disagree": 0, "too_close_to_tell": 5}, "mean_difference": 0.0567, "mean_absolute_difference_as_percent_of_the_mean_size": 5.7, "mean_absolute_difference_in_changes_between_members_as_percent_of_their_mean_size": 3.9}}}]}